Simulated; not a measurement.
{"formula": "PaP2S6", "space_group": "P4_2/m", "property": "Bader charges", "method": {"name": "r²SCAN+rVV10, with Bader's analysis of the density", "program": "our DFT code", "known_error": "In our tests on over 100 crystals, our DFT code's and VASP's mean charges of an element differed by 0.01 e in the median, and by about 0.3 e at most, in perchlorates, where our DFT code's match a calculation with all the electrons."}, "notes": ["A Bader charge is not an oxidation state: in a salt it's usually smaller, and in an alloy it also counts how the atoms share the space.", "Our own script averages the atoms' charges, and gives any maximum of the density on a bond between two like atoms of a non-metal or metalloid to those atoms.", "The values leave out spin–orbit coupling.", "The remaining notes are on the crystal's structure and ground state.", "Few compounds of Pa have been made, so a missing competing phase is likelier than usual.", "A partly filled 5f shell has several states in r²SCAN, and a calculation can end in one that is up to 0.1 eV per atom above the lowest, with another gap and another ranking of the magnetic orders.", "r²SCAN puts the filled 5f levels of protactinium too high and the empty ones too low, so the real gap may be much wider than r²SCAN's.", "With spin–orbit coupling a gap in r²SCAN+rVV10 is usually too narrow, so it needn't be nearer the real one than the gap without.", "r²SCAN+rVV10 can choose the wrong magnetic order, or give one to a crystal that really has none."], "caution": "The crystal's structure or ground state is in some doubt; see the notes after the results.", "structure": {"cell": {"a": 6.866, "c": 9.795}, "sites": [["Pa", "2e", 0, 0, 0.25], ["P", "4j", 0.0623, 0.3489, 0], ["S", "4j", 0.1788, 0.8267, 0], ["S", "8k", 0.2193, 0.3225, 0.1723]], "relaxed_in": "r²SCAN+rVV10", "starting_structure": "a guess, made by putting other elements into another crystal's structure, and relaxing or resizing it with learned potentials"}, "values": {"mean_charges_e": {"Pa": 2.27, "P": 1.35, "S": -0.83}, "mean_basin_volumes_Å3": {"Pa": 19.6, "P": 10.7, "S": 30.4}}, "ground_state": {"method": "r²SCAN+rVV10", "program": "our DFT code", "energy_above_hull_meV_per_atom": 0, "magnetic_order": "ferromagnetic", "kind_of_order_is_decided_in_this_method": false}, "notes_on_the_results": {"notes": ["The basins leave out 3% of the cell, where the density is under 0.001 electrons per bohr³.", "The remaining notes are on the crystal's structure and ground state.", "The ground state's moments on protactinium are the spins alone, without the orbital moments that spin–orbit coupling brings. The real moments on protactinium, and their order, may be quite different, or they may vanish.", "The magnetic order is undecided, since the lowest states are too close to rank with confidence.", "The gap depends on the order: in r²SCAN+rVV10 and on the same k-points, another state, with opposed spins and no net moment, has a gap that is 0.06 eV wider."]}, "run_times": {"this_property": ["Our DFT code, r²SCAN+rVV10 single point with Bader charges (18 atoms, 100 k-points, spin-polarised): 25 s on 16 vCPUs (AMD EPYC)."]}}